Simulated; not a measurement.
{"formula": "Ca8AuP5", "space_group": "I-4", "property": "Bader charges", "method": {"name": "r²SCAN, with Bader's analysis of the density", "program": "our DFT code", "known_error": "In our tests on over 100 crystals, our DFT code's and VASP's mean charges of an element differed by 0.01 e in the median, and by about 0.3 e at most, in perchlorates, where our DFT code's match a calculation with all the electrons."}, "notes": ["A Bader charge is not an oxidation state: in a salt it's usually smaller, and in an alloy it also counts how the atoms share the space.", "Our own script averages the atoms' charges, and gives any maximum of the density on a bond between two like atoms of a non-metal or metalloid to those atoms.", "The values leave out spin–orbit coupling.", "The remaining notes are on the crystal's structure and ground state.", "The gap in r²SCAN is typically 20 to 30% too narrow, by our tests.", "With spin–orbit coupling a gap in r²SCAN is usually too narrow, so it needn't be nearer the real one than the gap without."], "values": {"mean_charges_e": {"Ca": 1.41, "Au": -1.12, "P": -2.03}, "mean_basin_volumes_Å3": {"Ca": 14.3, "Au": 37.2, "P": 37.3}}, "structure": {"cell": {"a": 8.809, "c": 8.7}, "sites": [["Ca", "8g", 0.0695, 0.1911, 0.3175], ["Ca", "8g", 0.0741, 0.3339, 0.9432], ["Au", "2a", 0, 0, 0], ["P", "2c", 0, 0.5, 0.25], ["P", "8g", 0.1355, 0.2524, 0.6304]], "relaxed_in": "r²SCAN", "starting_structure": "a guess, made by putting other elements into another crystal's structure, and relaxing or resizing it with learned potentials"}, "ground_state": {"method": "r²SCAN", "program": "our DFT code", "energy_above_hull_meV_per_atom": 0, "magnetic_order": "none"}, "run_times": {"this_property": ["Our DFT code, r²SCAN single point with Bader charges (14 atoms, 108 k-points): 23 s on 4 vCPUs (AMD EPYC)."]}}